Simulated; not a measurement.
{"material": "amorphous Si₈₉Al₁₁ oxide", "family": "silicate, aluminate and oxynitride glasses", "design": {"Al": 11, "Mg": 0, "Sr": 0, "La": 0, "Y": 0, "Sc": 0, "Ta": 0, "Ti": 0, "nitrogen": 0}, "nominal_atomic_percent": {"Si": 30.22, "Al": 3.73, "O": 66.04}, "method": "One small cell of this glass, which a learned potential quenched from the melt. r²SCAN in the DFT code relaxed the atoms without spin, in a cell whose volume the potential had set, and HSE06 was run on the result. A gap lies between a cell's highest filled and lowest empty levels at Γ, so tail and defect states count. The formation energy is from the elements' crystals and O₂ and N₂ molecules, with no correction. The quench is many orders of magnitude faster than any real melt's, and the glass has no hydrogen or pores, so a deposited film may be denser or lighter. This composition may crystallise or unmix when it is really melted.", "check_against_measurements": "None of these values has been checked against measurements.", "atoms_in_the_cell": {"Al": 2, "O": 53, "Si": 25}, "shows_crystalline_order": false, "formation_energy_ev_per_atom": -2.909, "r2scan_gap_ev": 5.552, "hse06_gap_ev": 6.669, "relaxation": {"converged": true, "steps": 6, "energy_change_ev": -0.08, "largest_force_left_ev_per_angstrom": 0.026}, "structure_from_the_learned_potential": {"cubic_cell_side_angstrom": 10.656, "positions_angstrom": {"Al": [[6.82, 1.387, 1.252], [3.077, 2.608, 5.869]], "O": [[10.25, 8.62, 7.681], [0.677, 10.092, 5.692], [6.063, 10.517, 5.326], [9.57, 3.233, 5.82], [1.628, 5.925, 4.26], [5.578, 1.044, 2.426], [8.115, 7.424, 1.164], [1.534, 9.169, 3.33], [8.201, 4.734, 8.502], [3.348, 3.883, 4.765], [7.039, 3.437, 6.552], [1.437, 3.954, 1.133], [3.521, 2.738, 2.072], [5.777, 3.736, 8.872], [6.385, 1.038, 10.258], [8.182, 1.065, 5.991], [4.127, 6.067, 3.545], [3.842, 1.24, 4.474], [9.744, 4.228, 10.609], [7.992, 5.26, 2.686], [3.715, 5.262, 8.442], [8.37, 0.705, 1.841], [3.829, 10.201, 6.516], [4.318, 7.835, 7.84], [1.388, 7.639, 6.14], [3.827, 2.738, 7.437], [3.452, 7.967, 1.854], [3.684, 6.18, 6.001], [3.645, 5.325, 1.107], [1.389, 2.543, 6.221], [6.776, 9.21, 10.332], [8.073, 7.41, 9.008], [7.154, 3.093, 1.458], [9.658, 3.14, 2.374], [0.028, 1.713, 0.786], [4.567, 10.093, 9.054], [7.704, 2.952, 4.075], [9.641, 9.143, 3.849], [0.036, 0.747, 3.337], [9.738, 6.892, 5.097], [9.637, 8.701, 10.222], [10.368, 6.225, 8.974], [4.104, 9.276, 4.047], [7.529, 7.55, 3.752], [6.906, 10.372, 7.899], [0.547, 5.135, 6.404], [10.569, 3.595, 8.264], [2.082, 9.349, 8.017], [8.074, 8.983, 5.919], [3.429, 3.274, 10.107], [3.171, 0.087, 2.134], [6.014, 5.801, 7.296], [5.825, 6.683, 1.801]], "Si": [[4.149, 3.687, 8.697], [3.171, 5.457, 4.663], [4.495, 10.437, 5.089], [0.607, 6.407, 5.44], [6.779, 4.439, 7.808], [9.708, 4.724, 9.054], [0.954, 8.994, 6.891], [3.058, 9.247, 2.786], [7.328, 6.719, 2.374], [9.8, 1.305, 2.118], [8.719, 8.121, 4.691], [3.713, 9.34, 7.898], [0.248, 3.562, 6.656], [8.046, 8.245, 10.449], [4.239, 6.528, 2.028], [10.636, 3.352, 0.939], [9.696, 7.715, 8.883], [7.331, 10.375, 6.327], [3.062, 3.818, 0.934], [4.446, 6.281, 7.399], [8.009, 3.664, 2.656], [0.342, 9.964, 4.086], [4.05, 1.351, 2.697], [6.155, 10.394, 9.368], [8.099, 2.647, 5.623]]}}, "structure_relaxed_by_dft": {"cubic_cell_side_angstrom": 10.656, "positions_angstrom": {"Al": [[6.818, 1.402, 1.221], [3.07, 2.646, 5.903]], "O": [[10.255, 8.664, 7.699], [0.671, 10.083, 5.682], [6.083, 10.477, 5.273], [9.562, 3.217, 5.838], [1.652, 5.99, 4.233], [5.571, 1.037, 2.392], [8.107, 7.354, 1.122], [1.503, 9.158, 3.334], [8.221, 4.73, 8.467], [3.284, 3.889, 4.756], [7.02, 3.404, 6.557], [1.432, 3.958, 1.112], [3.508, 2.73, 2.092], [5.804, 3.739, 8.894], [6.391, 1.046, 10.223], [8.17, 1.043, 5.99], [4.184, 6.061, 3.608], [3.877, 1.245, 4.478], [9.751, 4.231, 10.583], [7.963, 5.255, 2.717], [3.756, 5.306, 8.512], [8.379, 0.723, 1.81], [3.879, 10.275, 6.556], [4.362, 7.862, 7.798], [1.361, 7.629, 6.154], [3.829, 2.82, 7.453], [3.439, 7.956, 1.911], [3.634, 6.136, 6.059], [3.625, 5.322, 1.178], [1.385, 2.508, 6.236], [6.8, 9.221, 10.351], [8.075, 7.438, 8.969], [7.119, 3.11, 1.466], [9.638, 3.128, 2.336], [0.047, 1.716, 0.782], [4.566, 10.077, 9.09], [7.714, 2.921, 4.074], [9.61, 9.165, 3.823], [0.038, 0.751, 3.321], [9.733, 6.899, 5.066], [9.642, 8.665, 10.239], [10.371, 6.239, 8.934], [4.045, 9.266, 4.106], [7.521, 7.572, 3.717], [6.881, 10.333, 7.878], [0.559, 5.111, 6.337], [10.613, 3.615, 8.255], [2.106, 9.341, 7.996], [8.084, 8.964, 5.913], [3.472, 3.288, 10.144], [3.161, 0.074, 2.162], [6.008, 5.772, 7.269], [5.804, 6.687, 1.805]], "Si": [[4.176, 3.729, 8.736], [3.159, 5.468, 4.68], [4.505, 10.444, 5.1], [0.605, 6.413, 5.408], [6.782, 4.427, 7.803], [9.728, 4.734, 9.025], [0.959, 8.996, 6.89], [3.036, 9.242, 2.822], [7.316, 6.704, 2.359], [9.802, 1.317, 2.098], [8.711, 8.123, 4.664], [3.739, 9.356, 7.899], [0.257, 3.549, 6.646], [8.048, 8.223, 10.429], [4.227, 6.523, 2.088], [10.637, 3.344, 0.909], [9.698, 7.726, 8.877], [7.322, 10.351, 6.315], [3.059, 3.818, 0.962], [4.456, 6.285, 7.418], [7.985, 3.655, 2.661], [0.319, 9.972, 4.078], [4.054, 1.337, 2.698], [6.161, 10.379, 9.366], [8.095, 2.629, 5.633]]}}, "run_times": ["a learned potential's quench at 7 K/ps in LAMMPS, 4 melts to a run, 4 runs (398 to 400 atoms): 3,912 to 3,989 s each on 4 vCPUs (AMD EPYC).", "a learned potential's quench of 6 small cells in LAMMPS (80 atoms): 227 s on 4 vCPUs (AMD EPYC).", "r²SCAN relaxation, 6 runs (80 to 82 atoms): 12 to 75 s each on 16 vCPUs (AMD EPYC).", "r²SCAN single point, 6 runs (80 to 82 atoms): 7 to 20 s each on 16 vCPUs (AMD EPYC, Intel Xeon).", "HSE06 single point, 6 runs (80 to 82 atoms): 15 to 40 s each on 16 vCPUs (AMD EPYC, Intel Xeon)."]}